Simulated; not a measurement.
{"reaction": "Co(CO)2(NO) + CH4 → CoH(CH3)(CO)2(NO)", "what": "Oxidative addition in the gas: the metal inserts into the C–H bond of CH4.", "about": "One reaction of two uncharged molecules in the gas. The first is a precursor for atomic layer or chemical vapour deposition, a fragment of one or the product of its earlier exchanges, and the other a co-reactant, etchant, by-product or radical that it may meet. Such reactions run where doses overlap, and are only analogues of those on a surface. The reaction was listed by rule, so the same pair may react faster in another way, and its molecules may never have been made. Each is taken as a monomer, though some, such as BH3 and many of Al's, dimerise. Formulas show which atoms are joined, and no multiple bonds.", "method": {"program": "PySCF 2.15.1, in Gaussian basis sets with density fitting. Elements beyond Kr have scalar-relativistic core potentials, and lighter ones no relativity.", "search": "The learned potential OrbMol-v2 searched each molecule's shapes, conformers and spins. It sought the path from random guesses with the bonds half made, and by drawing the free molecules together, and followed each saddle down on both sides. Isomers of one complex are taken to interconvert freely.", "structures": "The lowest few forms of each molecule and the lowest path's saddles were relaxed in ωB97X-D3(BJ), in def2-TZVP with def2-SVP on C and H. So were that path's intermediates, and the reactants' complex and the deepest one where the potential binds them by over 34 kJ/mol, in one whole spin. That functional also gave the harmonic vibrations (by finite differences), the dipoles, the Mayer bond orders and the Hirshfeld charges, whose free atoms are spherical, spin-restricted Hartree–Fock ones.", "energies": "Single points on those structures in def2-TZVPD, with no counterpoise correction. ωB97M-V is the main method, and each molecule has the spin that is lowest in it. Open shells are unrestricted, and so is a singlet saddle, pair's complex or molecule with a partly filled d shell, where ωB97X-D3(BJ) finds that lower. Those states were tested for stability only in that functional, from which the others start. The d⁰ molecules of Cr, Ru and Os were tested too, unless a doubt says otherwise, but are taken as open shells only where all four functionals prefer that by 8 kJ/mol or more, since exact exchange favours it. Other singlet molecules are restricted and untested. r²SCAN has no exact exchange, and usually puts barriers too low. Spin–orbit coupling is left out, but for the levels of free O, OH and halogen atoms, which are from separate first-order PBE0 runs in our DFT code.", "thermal_terms": "Ideal gases at 1 bar, of rigid rotors with unscaled harmonic vibrations, each in one conformer. The entropy of modes under about 100 cm⁻¹ is damped by Grimme's formula. All the methods share these terms.", "rates": "Transition-state theory from the free reactants over each saddle, with Eckart's tunnelling. That is in series with their meeting, as hard spheres 5 Å across, and with the products' parting, by detailed balance with such a meeting (or for a single product, with its falling apart at kT/h). They're forward rates, in the limit of high pressure, with any complex in a steady state. An error of 10 kJ/mol changes one eightfold at 300 °C. The shared entropies' error can be tenfold too, and isn't in the spread."}, "known_errors": ["Against measurements on small molecules, ωB97M-V missed three of our five marks. Its reaction enthalpies are off by 7 kJ/mol on average (8%) in 27 cases with no transition metal, which passed, and by 20 (24%) in 14 with one, which missed. Its 16 rates of abstraction are off threefold on average, which passed. Its 12 other rates are off twentyfold, and their changes between like cases by 106%, which missed. The worst are its only two of transition metals: Ti(NMe2)4 with NH3 is ten million times too slow, for no known reason, and Fe(CO)4 with H2, which changes spin, 20,000 times too fast. Its 20 activation energies are off by 7 kJ/mol (42%), which missed. In that order CCSD(T), which lacks that Ti case, is off by 6%, 16%, elevenfold, eightfold and 21%. Four more cases have no calculated rate. Nearly all the rates are of silanes and germanes, and none is of Mo, W, Ru, Rh or Ir, nor of an exchange between centres, a silylation, an addition to an oxo or a transfer of O.", "In 47 random cases with a rate, most of them small, a separate search from other random starts gave one over ten times higher in 1 (2%), by 300,000 times, and over ten times lower in 2.", "DFT refines only the potential's lowest saddle for a stage, unless that fails. "], "molecules": {"Co(CO)2(NO)": {"spin": "singlet", "charges_e": ["Co +0.10"], "dipole_D": 2.13, "symmetry_number": 1}, "CH4": {"spin": "singlet", "reacting_bonds": ["C–H 1.10 Å, order 1.00"], "dipole_D": 0.0, "symmetry_number": 12}, "CoH(CH3)(CO)2(NO)": {"spin": "singlet", "reacting_bonds": ["Co–C 2.03 Å, order 0.83", "Co–H 1.50 Å, order 0.69"], "charges_e": ["Co +0.01"], "dipole_D": 0.18, "symmetry_number": 1}}, "the_parted_bond_in_the_product": "C–H 3.52 Å, order 0.06", "reaction_enthalpy_at_298_K_kJ_mol": {"ωB97M-V": 97.8, "PW6B95-D3(BJ)": 103.7, "PBE0-D3(BJ)": 91.6, "r²SCAN-D4": 48.1, "range": "55.6 kJ/mol, 65% of their mean size", "signs": "agree"}, "of_which_zero_point_kJ_mol": 2.7, "reaction_entropy_at_298_K_J_mol_K": -149.1, "ωB97M-V_reaction_free_energy_at_1_bar_kJ_mol": {"100 °C": 153.6, "200 °C": 168.6, "300 °C": 183.3, "400 °C": 197.8}, "paths": [{"whole_spin": "singlet", "tries": 216, "path": "The lowest found. A lower one may exist.", "stages": [{"saddle_between": "the reactants' complex and the product, by descents in DFT", "imaginary_mode_cm-1": "99i", "enthalpy_over_the_free_reactants_at_298_K_kJ_mol": {"ωB97M-V": 128.3, "PW6B95-D3(BJ)": 134.9, "PBE0-D3(BJ)": 122.7, "r²SCAN-D4": 81.3, "range": "53.6 kJ/mol, 46% of their mean size", "signs": "agree"}, "of_which_zero_point_kJ_mol": -0.1, "entropy_at_298_K_J_mol_K": -142.5, "parting": ["C–H 2.01 Å, order 0.16"], "forming": ["Co–C 2.04 Å, order 0.79", "Co–H 1.45 Å, order 0.69"], "charge_on_the_first_reactants_atoms_e": 0.12, "spin_on_them": -0.01, "structure_Å": "Co 0.00 0.00 0.00; C 0.46 -1.09 1.39; O 0.85 -1.73 2.25; C -1.11 -1.12 -0.94; O -1.74 -1.83 -1.57; N -0.76 1.50 0.14; O -1.15 2.57 0.25; C 1.46 -0.47 -1.34; H 1.25 0.67 0.31; H 2.48 -0.48 -0.92; H 1.42 0.28 -2.14; H 1.28 -1.46 -1.78"}]}], "rates": {"°C": [100, 200, 300, 400], "log10_rate_constant_cm3_per_molecule_and_s": {"ωB97M-V": [-31.8, -27.9, -25.3, -23.4], "PW6B95-D3(BJ)": [-32.8, -28.6, -25.9, -23.9], "PBE0-D3(BJ)": [-31.1, -27.3, -24.8, -23.0], "r²SCAN-D4": [-25.3, -22.7, -21.0, -19.8], "range": [7.5, 5.9, 4.9, 4.1]}, "ωB97M-V_log10_chance_per_collision": [-22.6, -18.7, -16.1, -14.3], "ωB97M-V_limited_at_300_°C_by": "a saddle", "ωB97M-V_tunnelling_factor_at_the_highest_saddle": [1.0, 1.0, 1.0, 1.0]}, "doubts": ["A single product has to lose its energy in collisions, so at a reactor's low pressure the rate can be far lower, or the product may fall apart in another way.", "Some of these results are doubtful; see the notes after them."], "notes_on_the_results": {"doubts": ["Co(CO)2(NO) mixes spins (⟨S²⟩ is 1.15 in ωB97M-V, for 0), so one determinant describes it poorly, and nothing was projected out.", "CoH(CH3)(CO)2(NO) mixes spins (⟨S²⟩ is 0.33 in ωB97M-V, for 0), so one determinant describes it poorly, and nothing was projected out.", "In ωB97X-D3(BJ) CoH(CH3)(CO)2(NO) has a singlet form at least 126 kJ/mol lower, in which a new C–H bond has formed, so it may not last.", "The singlet saddle mixes spins (⟨S²⟩ is 0.39 in ωB97M-V, for 0), so one determinant describes it poorly, and nothing was projected out.", "The product's values are for its lowest isomer, whose new ligands are 174° apart. The path may end in a higher isomer that has them side by side, and no way between the two was sought."]}, "run_times": ["search over shapes, conformers and spins, with the learned potential OrbMol-v2, 3 runs (5 to 12 atoms): 9 to 47 s each on 4 vCPUs (AMD EPYC, Intel Xeon).", "ωB97X-D3(BJ) relaxations and vibrations, and single points in four functionals, in PySCF, 2 runs (7 to 12 atoms): 917 to 3,349 s each on 16 vCPUs (Intel Xeon).", "ωB97X-D3(BJ) relaxations and vibrations, and single points in four functionals, in PySCF (5 atoms): 15 s on 4 vCPUs (AMD EPYC).", "search for a reaction's path, with the learned potential OrbMol-v2, 2 runs (12 atoms): 375 to 468 s each on 16 vCPUs (AMD EPYC).", "ωB97X-D3(BJ) saddle search and vibrations, and single points in four functionals, in PySCF (12 atoms): 5,354 s on 8 vCPUs (AMD EPYC)."]}